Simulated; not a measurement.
{"material": "P-3m1 MgAl₂C₂(10-11) on I4/mmm BaO₂(110)", "family": "junctions of semiconductors and insulators", "design": {"substrate": "BaO2", "film": "MgAl2C2", "fit": 1}, "method": "One abrupt interface between two stoichiometric slabs in vacuum, at 0 K, with the film strained to the substrate. Each crystal was relaxed beforehand in r²SCAN+rVV10 in VASP. The learned potential PET-MAD ranked its faces and endings, and with D3 chose the arrangement, and but for a ferromagnet set the film's thinning and inner displacements and each slab's far face, which DFT holds as they are. r²SCAN+rVV10 in our DFT code (PAW, 480 eV, dipole correction) relaxed up to 6 Å on each side of the interface, and the same atoms of each slab alone, for up to three pairs of endings. The values are those of the pair with the highest work of separation less what its two cuts cost in the potential. Band edges are those of the unstrained bulk crystals in HSE06, plus any spin–orbit shift from r²SCAN in VASP, lined up by the atoms' potentials in each slab's middle, and followed to the interface along any field there.", "check_against_measurements": {"summary": "The valence offsets were compared with published measurements on 103 pairs, whatever face was measured, and the conduction offsets on 40, many of them derived from measured gaps. They were 0.91 and 0.93 eV off (root mean square). Half of the valence offsets were within 0.38 eV, but 19 missed by over 1 eV, and the worst by 3.9 eV. Sorted afterwards, those with a face that is said to be made neutral by a partly filled plane, or with a warning of a field, did no better than predicting no change, and those with a gap of over 6 eV were about 1.2 eV off. The work and the dipole are unchecked. About a fifth of the library was added after this comparison: most of its magnets, ordered alloys and semimetals, every crystal of over 24 atoms, and those with Pr, Nd or a noble gas.", "properties": {"valence offset": {"bar": "missed, with a mean error in a change of 0.92 eV, against a bar of 0.35 and 1.76 for predicting no change", "least_change_taken_as_resolved": "0.95 eV"}, "conduction offset": {"bar": "missed, with a mean error in a change of 0.70 eV, against a bar of 0.35 and 1.42 for predicting no change", "least_change_taken_as_resolved": "0.95 eV"}}}, "known_limit": "Our DFT code often warns that a k-mesh, which is shifted off Γ, lacks the crystal's symmetry. For 107 bulk crystals with that warning, the HSE06 gaps were within 0.1 eV of VASP's. Its effect on the slabs is untested.", "warnings": ["Nothing tests whether the two crystals would react, or whether this interface could be grown. Other faces, endings or oxygen contents can give very different values."], "caution": "Some of these results are doubtful; see the notes after them.", "substrate": {"formula": "BaO2", "space_group": "I4/mmm", "lattice_lengths_A": [3.79, 3.79, 6.813], "face": "(110)", "cells_in_the_ending": 1, "outer_planes_before_relaxing": "BaO₂, BaO₂ at 2.7 Å", "hse06_gap_eV": 3.86, "spin_orbit_coupling_included": true, "bare_ionisation_energy_eV": 4.48, "bare_electron_affinity_eV": 0.62}, "film": {"formula": "MgAl2C2", "space_group": "P-3m1", "lattice_lengths_A": [3.366, 3.366, 5.76], "face": "(10-11)", "cells_in_the_ending": 1, "outer_planes_before_relaxing": "Al, MgC at 0.7 Å, C at 1.0 Å, Al at 1.6 Å", "hse06_gap_eV": 2.53, "spin_orbit_coupling_included": false, "bare_ionisation_energy_eV": 4.32, "bare_electron_affinity_eV": 1.79}, "fit": "4 cells of MgAl₂C₂(10-11) on 5 of BaO₂(110), with [11-2-3] along [001], in 91.3 Å² and 245 atoms; the film is strained by +2.9% and +2.1% in the plane and −2.1% along its normal", "values": {"valence_offset_eV": 3.16, "conduction_offset_eV": 1.83, "work_of_separation_J_per_m2": 0.76, "shortest_distance_across_A": 1.91, "interface_dipole_eV": 3.0, "alignment": "staggered (type II), with the lower conduction edge in BaO₂ and the higher valence edge in MgAl₂C₂"}, "standard_errors": {"valence_offset_eV": 0.2, "conduction_offset_eV": 0.2}, "definitions": {"valence_offset_eV": "The film's valence edge less the substrate's.", "conduction_offset_eV": "The film's conduction edge less the substrate's.", "work_of_separation_J_per_m2": "The energy to part the interface into two relaxed slabs, with the film still strained.", "shortest_distance_across_A": "The shortest distance between an atom of the substrate and one of the film.", "interface_dipole_eV": "How far joining raises the film's levels against the substrate's, from where a common vacuum level puts them.", "standard_errors": "Rough allowances for tied endings, a field in a slab or charge in r²SCAN's bands. They aren't statistical, and leave out the method's own error."}, "search": ["the learned potential PET-MAD, with D3's dispersion, relaxed 32 placings, and has a work of separation of 0.96 J/m² for this one", "BaO₂ ends, before relaxing and in one cell of its face, in BaO₂, BaO₂ at 2.7 Å", "MgAl₂C₂ ends, before relaxing and in one cell of its face, in Al, MgC at 0.7 Å, C at 1.0 Å, Al at 1.6 Å"], "other_endings": [], "bonding": "shortest distance across 1.91 Å (Al–O, the film's atom first); contacts within 1.17 times their covalent radii and 0.7 Å of both atoms' shortest: Al–O 3.3 per nm² at 1.91–1.97 Å, Mg–O 2.2 per nm² at 2.11–2.23 Å, C–Ba 4.4 per nm² at 2.99–3.36 Å, Al–Ba 1.1 per nm² at 3.02 Å, Mg–Ba 1.1 per nm² at 3.27 Å", "structure": {"cell_A": [[-5.354, 4.213, 0.0], [-10.964, -8.425, 0.0], [0.0, 0.0, 50.4]], "symbols": "Ba O O Ba O O Ba O O Ba O O Ba O O Ba O O Ba O O Ba O O Ba O O Ba O O Ba O O Ba O O Ba O O Ba O O Ba O O Ba O O Ba O O Ba O O Ba O O Ba O O Ba O O Ba O O Ba O O Ba O O Ba O O Ba O O Ba O O Ba O O Ba O O Ba O O Ba O O Ba O O Ba O O Ba O O Ba O O Al C Mg C Al Al C Mg C Al Al C Mg C Al Al C Mg C Al Al C Mg C Al Al C Mg C Al Al C Mg C Al Al C Mg C Al Al C Mg C Al Al C Mg C Al Al C Mg C Al Al C Mg C Al Al C Mg C Al Al C Mg C Al Al C Mg C Al Al C Mg C Al Al C Mg C Al Al C Mg C Al Al C Mg C Al Al C Mg C Al Al C Mg C Al Al C Mg C Al Al C Mg C Al Al C Mg C Al Al C Mg C Al Al C Mg C Al Al C Mg C Al Al C Mg C Al", "substrate_atoms": 105, "positions_from_the_learned_potential_A": [[-7.65, -4.22, 7.57], [-9.74, -2.56, 7.58], [-10.91, -1.65, 7.58], [-10.33, -2.11, 10.21], [-7.06, -4.67, 10.18], [-8.23, -3.75, 10.19], [-11.98, -4.21, 12.9], [-9.74, -2.57, 12.9], [-10.91, -1.65, 12.9], [-10.33, -2.11, 15.58], [-7.06, -4.67, 15.58], [-8.23, -3.75, 15.58], [-11.98, -4.21, 18.26], [-9.74, -2.57, 18.26], [-10.91, -1.65, 18.26], [-10.31, -2.11, 20.84], [-7.06, -4.68, 20.92], [-8.22, -3.74, 20.96], [-11.83, -4.25, 23.71], [-9.81, -2.58, 24.32], [-10.73, -1.81, 23.43], [-8.67, -0.0, 7.57], [-5.41, -2.56, 7.58], [-6.57, -1.65, 7.58], [-5.99, -2.11, 10.21], [-8.08, -0.46, 10.18], [-9.25, 0.46, 10.19], [-7.65, -4.21, 12.9], [-5.41, -2.57, 12.9], [-6.58, -1.65, 12.9], [-5.99, -2.11, 15.58], [-8.08, -0.46, 15.58], [-9.25, 0.46, 15.58], [-7.65, -4.21, 18.26], [-5.41, -2.57, 18.26], [-6.58, -1.65, 18.26], [-5.97, -2.12, 20.85], [-8.05, -0.49, 21.2], [-9.21, 0.46, 21.12], [-7.59, -4.3, 23.49], [-5.48, -2.51, 23.48], [-6.57, -2.1, 24.45], [-4.33, -0.0, 7.57], [-6.43, 1.65, 7.58], [-2.24, -1.65, 7.58], [-7.01, 2.1, 10.21], [-3.75, -0.46, 10.18], [-4.92, 0.46, 10.19], [-8.67, 0.0, 12.9], [-6.43, 1.65, 12.9], [-2.24, -1.65, 12.9], [-7.01, 2.11, 15.58], [-3.75, -0.46, 15.58], [-4.92, 0.46, 15.58], [-8.67, 0.0, 18.26], [-6.43, 1.65, 18.26], [-2.24, -1.65, 18.26], [-7.02, 2.11, 20.89], [-3.74, -0.44, 21.09], [-4.93, 0.47, 21.06], [-8.7, -0.0, 23.83], [-6.63, 1.84, 23.58], [-2.27, -1.54, 24.34], [-5.35, 4.21, 7.57], [-13.06, -6.78, 7.58], [-3.26, 2.56, 7.58], [-2.68, 2.1, 10.21], [-15.73, -4.67, 10.18], [-0.58, 0.46, 10.19], [-4.33, 0.0, 12.9], [-2.09, 1.65, 12.9], [-3.26, 2.57, 12.9], [-2.68, 2.11, 15.58], [-4.77, 3.75, 15.58], [-0.59, 0.46, 15.58], [-4.33, 0.0, 18.26], [-2.09, 1.65, 18.26], [-3.26, 2.57, 18.26], [-13.65, -6.27, 20.88], [-15.75, -4.65, 21.09], [-0.63, 0.48, 21.02], [-4.41, 0.07, 23.65], [-13.31, -6.56, 23.62], [-14.32, -5.57, 24.11], [-11.98, -4.22, 7.57], [-14.08, -2.56, 7.58], [-9.89, -5.86, 7.58], [-9.31, -6.32, 10.21], [-11.4, -4.67, 10.18], [-12.57, -3.75, 10.19], [0.0, 0.0, 12.9], [-14.08, -2.57, 12.9], [-9.89, -5.86, 12.9], [-9.31, -6.32, 15.58], [-11.4, -4.67, 15.58], [-12.57, -3.75, 15.58], [0.0, 0.0, 18.26], [-14.08, -2.57, 18.26], [-9.89, -5.86, 18.26], [-9.32, -6.35, 20.86], [-11.38, -4.68, 21.0], [-12.57, -3.76, 21.07], [-0.2, 0.11, 23.74], [-13.82, -2.44, 24.25], [-9.62, -5.98, 23.58], [-13.98, -5.39, 42.83], [-4.5, 1.8, 42.42], [-0.35, 0.02, 42.21], [-12.25, -6.15, 42.0], [-2.7, 1.01, 41.34], [-4.99, 2.02, 40.49], [-5.07, 3.94, 39.86], [-2.18, -1.1, 39.62], [-3.21, 1.23, 39.41], [-14.26, -5.27, 38.83], [-0.2, -0.07, 37.91], [-7.03, 2.9, 37.3], [-2.72, 1.02, 37.1], [-14.72, -5.07, 36.9], [-5.23, 2.11, 36.29], [-2.13, -1.12, 35.37], [-2.21, 0.8, 34.75], [-14.21, -5.29, 34.55], [-5.69, 2.31, 34.36], [-0.41, 0.02, 33.74], [-2.67, 1.0, 32.82], [-13.7, -5.51, 32.21], [-5.18, 2.09, 32.01], [-0.87, 0.22, 31.81], [-11.9, -6.28, 31.18], [-14.13, -5.31, 30.23], [-4.7, 1.92, 29.69], [-0.33, -0.02, 29.53], [-12.35, -6.09, 29.24], [-2.8, 1.03, 28.58], [-5.12, 2.16, 27.71], [-5.2, 3.95, 26.87], [-11.64, -6.31, 26.98], [-3.37, 1.24, 26.71], [-14.32, -5.36, 26.0], [-4.41, -0.12, 42.83], [-5.9, -1.36, 42.42], [-7.1, 1.07, 42.21], [-2.69, -0.88, 42.0], [-4.11, -2.15, 41.34], [-6.4, -1.14, 40.49], [-6.47, 0.78, 39.86], [-8.94, -0.05, 39.62], [-4.61, -1.93, 39.41], [-4.7, -0.0, 38.83], [-6.95, 0.98, 37.91], [-8.43, -0.26, 37.3], [-4.12, -2.14, 37.1], [-5.16, 0.2, 36.9], [-6.63, -1.04, 36.29], [-8.89, -0.06, 35.37], [-3.61, -2.36, 34.75], [-4.65, -0.02, 34.55], [-7.09, -0.85, 34.36], [-7.17, 1.07, 33.74], [-4.07, -2.16, 32.82], [-4.14, -0.24, 32.21], [-6.59, -1.07, 32.01], [-7.63, 1.27, 31.81], [-2.35, -1.01, 31.23], [-4.57, -0.01, 30.28], [-6.04, -1.27, 29.74], [-7.01, 1.15, 29.51], [-2.8, -0.82, 29.33], [-4.26, -2.05, 28.71], [-6.68, -1.1, 27.9], [-6.56, 0.78, 27.19], [-2.09, -1.37, 26.43], [-4.64, -1.98, 26.76], [-4.78, -0.06, 26.67], [-5.82, -3.28, 42.83], [-7.3, -4.52, 42.42], [-8.51, -2.09, 42.21], [-9.45, 0.17, 42.0], [-10.86, -1.1, 41.34], [-7.8, -4.3, 40.49], [-7.88, -2.38, 39.86], [-10.34, -3.2, 39.62], [-11.37, -0.88, 39.41], [-6.1, -3.16, 38.83], [-8.36, -2.18, 37.91], [-9.83, -3.42, 37.3], [-10.87, -1.09, 37.1], [-6.56, -2.96, 36.9], [-8.04, -4.2, 36.29], [-10.29, -3.22, 35.37], [-10.37, -1.3, 34.75], [-6.05, -3.18, 34.55], [-8.5, -4.01, 34.36], [-8.57, -2.09, 33.74], [-10.82, -1.11, 32.82], [-5.55, -3.4, 32.21], [-7.99, -4.23, 32.01], [-9.03, -1.89, 31.81], [-9.11, 0.02, 31.17], [-6.05, -3.21, 30.26], [-7.55, -4.42, 29.62], [-8.72, -2.18, 29.42], [-9.65, 0.22, 29.27], [-11.19, -0.97, 28.53], [-8.11, -4.21, 27.6], [-8.09, -2.22, 27.1], [-8.91, 0.13, 27.16], [-11.71, -0.72, 26.53], [-6.28, -2.91, 26.12], [-12.57, -2.23, 42.83], [-14.06, -3.46, 42.42], [-9.91, -5.25, 42.21], [-10.85, -2.99, 42.0], [-12.27, -4.26, 41.34], [-14.56, -3.24, 40.49], [-9.28, -5.54, 39.86], [-11.74, -6.36, 39.62], [-12.77, -4.03, 39.41], [-12.85, -2.11, 38.83], [-9.76, -5.34, 37.91], [-11.24, -6.58, 37.3], [-12.28, -4.25, 37.1], [-13.32, -1.91, 36.9], [-14.79, -3.15, 36.29], [-11.69, -6.38, 35.37], [-11.77, -4.46, 34.75], [-12.81, -2.13, 34.55], [-9.9, -7.17, 34.36], [-9.97, -5.25, 33.74], [-12.23, -4.27, 32.82], [-12.3, -2.35, 32.21], [-14.75, -3.17, 32.01], [-10.43, -5.05, 31.81], [-10.53, -3.13, 31.19], [-12.78, -2.16, 30.24], [-14.27, -3.4, 29.65], [-9.89, -5.34, 29.4], [-11.02, -2.86, 29.27], [-12.35, -4.14, 28.52], [-14.72, -3.32, 27.67], [-9.47, -5.59, 27.11], [-10.2, -2.52, 26.32], [-12.94, -4.04, 26.62], [-13.27, -2.1, 26.05]], "relaxed_positions_A": [[-7.65, -4.22, 7.57], [-9.74, -2.56, 7.58], [-10.91, -1.65, 7.58], [-10.33, -2.11, 10.21], [-7.06, -4.67, 10.18], [-8.23, -3.75, 10.19], [-11.98, -4.21, 12.9], [-9.74, -2.57, 12.9], [-10.91, -1.65, 12.9], [-10.33, -2.11, 15.58], [-7.06, -4.67, 15.58], [-8.23, -3.75, 15.58], [-11.98, -4.21, 18.26], [-9.74, -2.57, 18.26], [-10.91, -1.65, 18.26], [-10.3, -2.1, 20.9], [-7.06, -4.67, 20.9], [-8.22, -3.75, 20.92], [-11.81, -4.26, 23.78], [-9.81, -2.56, 24.32], [-10.73, -1.82, 23.4], [-8.67, -0.0, 7.57], [-5.41, -2.56, 7.58], [-6.57, -1.65, 7.58], [-5.99, -2.11, 10.21], [-8.08, -0.46, 10.18], [-9.25, 0.46, 10.19], [-7.65, -4.21, 12.9], [-5.41, -2.57, 12.9], [-6.58, -1.65, 12.9], [-5.99, -2.11, 15.58], [-8.08, -0.46, 15.58], [-9.25, 0.46, 15.58], [-7.65, -4.21, 18.26], [-5.41, -2.57, 18.26], [-6.58, -1.65, 18.26], [-5.96, -2.12, 20.91], [-8.06, -0.48, 21.13], [-9.2, 0.46, 21.03], [-7.59, -4.29, 23.56], [-5.48, -2.51, 23.44], [-6.54, -2.09, 24.43], [-4.33, -0.0, 7.57], [-6.43, 1.65, 7.58], [-2.24, -1.65, 7.58], [-7.01, 2.1, 10.21], [-3.75, -0.46, 10.18], [-4.92, 0.46, 10.19], [-8.67, 0.0, 12.9], [-6.43, 1.65, 12.9], [-2.24, -1.65, 12.9], [-7.01, 2.11, 15.58], [-3.75, -0.46, 15.58], [-4.92, 0.46, 15.58], [-8.67, 0.0, 18.26], [-6.43, 1.65, 18.26], [-2.24, -1.65, 18.26], [-7.02, 2.12, 20.97], [-3.75, -0.42, 21.03], [-4.92, 0.47, 20.98], [-8.7, 0.01, 23.93], [-6.58, 1.82, 23.54], [-2.25, -1.59, 24.27], [-5.35, 4.21, 7.57], [-13.06, -6.78, 7.58], [-3.26, 2.56, 7.58], [-2.68, 2.1, 10.21], [-15.73, -4.67, 10.18], [-0.58, 0.46, 10.19], [-4.33, 0.0, 12.9], [-2.09, 1.65, 12.9], [-3.26, 2.57, 12.9], [-2.68, 2.11, 15.58], [-4.77, 3.75, 15.58], [-0.59, 0.46, 15.58], [-4.33, 0.0, 18.26], [-2.09, 1.65, 18.26], [-3.26, 2.57, 18.26], [-13.65, -6.26, 20.95], [-15.77, -4.65, 21.02], [-0.61, 0.48, 20.95], [-4.4, 0.09, 23.69], [-13.26, -6.59, 23.59], [-14.29, -5.61, 24.06], [-11.98, -4.22, 7.57], [-14.08, -2.56, 7.58], [-9.89, -5.86, 7.58], [-9.31, -6.32, 10.21], [-11.4, -4.67, 10.18], [-12.57, -3.75, 10.19], [0.0, 0.0, 12.9], [-14.08, -2.57, 12.9], [-9.89, -5.86, 12.9], [-9.31, -6.32, 15.58], [-11.4, -4.67, 15.58], [-12.57, -3.75, 15.58], [0.0, 0.0, 18.26], [-14.08, -2.57, 18.26], [-9.89, -5.86, 18.26], [-9.31, -6.36, 20.93], [-11.39, -4.68, 20.94], [-12.55, -3.76, 21.01], [-0.2, 0.13, 23.87], [-13.85, -2.45, 24.22], [-9.64, -5.98, 23.53], [-13.99, -5.39, 42.83], [-4.51, 1.8, 42.42], [-0.36, 0.02, 42.21], [-12.26, -6.15, 42.0], [-2.72, 1.01, 41.34], [-5.01, 2.02, 40.49], [-5.08, 3.94, 39.86], [-2.2, -1.1, 39.62], [-3.22, 1.23, 39.41], [-14.27, -5.27, 38.83], [-0.21, -0.07, 37.91], [-7.04, 2.9, 37.3], [-2.73, 1.02, 37.1], [-14.73, -5.07, 36.9], [-5.25, 2.12, 36.29], [-2.15, -1.12, 35.37], [-2.22, 0.8, 34.75], [-14.23, -5.29, 34.55], [-5.7, 2.31, 34.36], [-0.43, 0.02, 33.74], [-2.68, 1.0, 32.82], [-13.72, -5.51, 32.2], [-5.2, 2.09, 32.01], [-0.88, 0.22, 31.81], [-11.92, -6.28, 31.19], [-14.14, -5.31, 30.23], [-4.7, 1.92, 29.66], [-0.35, -0.03, 29.55], [-12.36, -6.09, 29.22], [-2.82, 1.03, 28.58], [-5.12, 2.14, 27.69], [-5.18, 3.92, 26.8], [-11.65, -6.28, 27.0], [-3.39, 1.21, 26.69], [-14.32, -5.37, 26.0], [-4.43, -0.12, 42.83], [-5.91, -1.36, 42.42], [-7.12, 1.07, 42.21], [-2.7, -0.88, 42.0], [-4.12, -2.15, 41.34], [-6.41, -1.14, 40.49], [-6.49, 0.78, 39.86], [-8.95, -0.04, 39.62], [-4.62, -1.93, 39.41], [-4.71, -0.0, 38.83], [-6.97, 0.98, 37.91], [-8.44, -0.26, 37.3], [-4.13, -2.14, 37.1], [-5.17, 0.2, 36.9], [-6.65, -1.04, 36.29], [-8.9, -0.06, 35.37], [-3.62, -2.36, 34.75], [-4.67, -0.02, 34.55], [-7.11, -0.85, 34.36], [-7.18, 1.07, 33.74], [-4.08, -2.16, 32.82], [-4.16, -0.24, 32.2], [-6.6, -1.07, 32.01], [-7.64, 1.27, 31.81], [-2.37, -1.01, 31.23], [-4.58, -0.01, 30.28], [-6.04, -1.28, 29.73], [-7.02, 1.18, 29.52], [-2.81, -0.82, 29.31], [-4.29, -2.04, 28.72], [-6.72, -1.09, 27.92], [-6.56, 0.75, 27.18], [-2.14, -1.39, 26.5], [-4.58, -2.01, 26.72], [-4.79, -0.09, 26.67], [-5.83, -3.28, 42.83], [-7.31, -4.51, 42.42], [-8.52, -2.09, 42.21], [-9.46, 0.17, 42.0], [-10.88, -1.09, 41.34], [-7.81, -4.3, 40.49], [-7.89, -2.37, 39.86], [-10.36, -3.2, 39.62], [-11.38, -0.87, 39.41], [-6.11, -3.16, 38.83], [-8.37, -2.18, 37.91], [-9.85, -3.42, 37.3], [-10.89, -1.09, 37.1], [-6.57, -2.96, 36.9], [-8.05, -4.2, 36.29], [-10.31, -3.22, 35.37], [-10.38, -1.3, 34.75], [-6.07, -3.18, 34.55], [-8.51, -4.0, 34.36], [-8.58, -2.09, 33.74], [-10.84, -1.11, 32.82], [-5.56, -3.4, 32.2], [-8.0, -4.23, 32.01], [-9.04, -1.89, 31.81], [-9.13, 0.03, 31.17], [-6.06, -3.21, 30.27], [-7.56, -4.42, 29.6], [-8.73, -2.2, 29.45], [-9.67, 0.22, 29.26], [-11.19, -0.97, 28.54], [-8.1, -4.22, 27.6], [-8.07, -2.23, 27.08], [-8.92, 0.13, 27.19], [-11.72, -0.72, 26.51], [-6.26, -2.9, 26.14], [-12.59, -2.23, 42.83], [-14.07, -3.46, 42.42], [-9.92, -5.25, 42.21], [-10.86, -2.99, 42.0], [-12.28, -4.25, 41.34], [-14.57, -3.24, 40.49], [-9.29, -5.53, 39.86], [-11.76, -6.36, 39.62], [-12.78, -4.03, 39.41], [-12.87, -2.11, 38.83], [-9.77, -5.34, 37.91], [-11.25, -6.58, 37.3], [-12.29, -4.25, 37.1], [-13.33, -1.91, 36.9], [-14.81, -3.15, 36.29], [-11.71, -6.38, 35.37], [-11.78, -4.46, 34.75], [-12.82, -2.13, 34.55], [-9.91, -7.16, 34.36], [-9.99, -5.25, 33.74], [-12.24, -4.27, 32.82], [-12.32, -2.35, 32.2], [-14.76, -3.17, 32.01], [-10.45, -5.05, 31.81], [-10.55, -3.13, 31.19], [-12.78, -2.15, 30.24], [-14.26, -3.41, 29.62], [-9.9, -5.34, 29.4], [-11.03, -2.86, 29.25], [-12.39, -4.14, 28.53], [-14.73, -3.33, 27.65], [-9.47, -5.59, 27.08], [-10.22, -2.57, 26.4], [-12.93, -4.05, 26.59], [-13.26, -2.1, 26.06]], "largest_force_eV_per_A": 0.029}, "notes_on_the_results": {"warnings": ["In r²SCAN's narrower gaps the two crystals' bands overlap, so charge that passes between them may make the offsets too small."]}, "run_times": ["structure search with the learned potential PET-MAD and D3 (245 atoms): 624 s on 16 vCPUs (AMD EPYC).", "r²SCAN+rVV10 potentials and edges of a bulk crystal in our DFT code, 2 runs (3 to 5 atoms): 4 s each on 16 vCPUs (AMD EPYC, Intel Xeon).", "HSE06 band edges of a bulk crystal in our DFT code, 2 runs (3 to 5 atoms): 6 to 8 s each on 16 vCPUs (AMD EPYC).", "r²SCAN+rVV10 relaxation of a slab in our DFT code, 3 runs (105 to 245 atoms): 68 to 943 s each on 16 vCPUs (AMD EPYC, Intel Xeon).", "r²SCAN+rVV10 single point of a slab in our DFT code, 3 runs (105 to 245 atoms): 46 to 261 s each on 16 vCPUs (AMD EPYC, Intel Xeon)."]}